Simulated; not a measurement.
{"material": "amorphous Si₄₉Sr₂₆Sc₂₅ oxynitride with 22% N", "family": "silicate, aluminate and oxynitride glasses", "design": {"Al": 0, "Mg": 0, "Sr": 26, "La": 0, "Y": 0, "Sc": 25, "Ta": 0, "Ti": 0, "nitrogen": 22}, "nominal_atomic_percent": {"Si": 19.96, "Sr": 10.59, "Sc": 10.18, "O": 46.23, "N": 13.04}, "method": "One small cell of this glass, which a learned potential quenched from the melt. r²SCAN in the DFT code relaxed the atoms without spin, in a cell whose volume the potential had set, and HSE06 was run on the result. A gap lies between a cell's highest filled and lowest empty levels at Γ, so tail and defect states count. The formation energy is from the elements' crystals and O₂ and N₂ molecules, with no correction. The quench is many orders of magnitude faster than any real melt's, and the glass has no hydrogen or pores, so a deposited film may be denser or lighter. This composition may crystallise, unmix or lose nitrogen when it is really melted.", "check_against_measurements": "None of these values has been checked against measurements.", "atoms_in_the_cell": {"N": 10, "O": 37, "Sc": 8, "Si": 16, "Sr": 8}, "shows_crystalline_order": false, "formation_energy_ev_per_atom": -2.785, "r2scan_gap_ev": 3.208, "hse06_gap_ev": 4.185, "relaxation": {"converged": true, "steps": 11, "energy_change_ev": -0.183, "largest_force_left_ev_per_angstrom": 0.03}, "structure_from_the_learned_potential": {"cubic_cell_side_angstrom": 10.284, "positions_angstrom": {"N": [[4.554, 7.115, 2.729], [6.722, 3.449, 5.182], [0.954, 0.57, 6.929], [3.633, 9.72, 2.456], [5.393, 5.709, 8.896], [6.821, 9.843, 1.408], [9.827, 1.483, 4.88], [6.493, 5.09, 3.152], [9.637, 2.513, 9.789], [2.837, 5.61, 9.56]], "O": [[0.516, 2.777, 2.679], [4.246, 6.9, 6.398], [9.22, 8.539, 1.62], [5.328, 2.386, 7.114], [1.317, 5.239, 1.686], [4.561, 9.546, 5.827], [3.236, 0.561, 8.435], [8.287, 3.174, 3.013], [7.009, 0.755, 6.125], [4.497, 8.389, 0.146], [1.158, 10.266, 1.968], [8.144, 2.567, 7.45], [0.92, 10.21, 9.572], [8.023, 9.467, 3.848], [5.542, 8.508, 7.892], [1.551, 5.604, 6.278], [5.82, 2.33, 2.678], [2.257, 1.088, 4.287], [4.337, 3.228, 9.481], [7.645, 7.129, 9.576], [2.331, 7.615, 1.192], [6.154, 0.454, 9.209], [2.113, 8.426, 8.058], [1.587, 3.037, 5.941], [8.69, 6.924, 4.233], [8.963, 8.756, 6.244], [9.039, 0.929, 2.203], [1.476, 8.862, 4.132], [10.217, 4.219, 7.728], [3.73, 4.699, 3.689], [6.583, 7.9, 5.379], [7.933, 4.522, 9.287], [0.393, 6.856, 10.122], [2.302, 2.466, 0.815], [4.495, 4.772, 1.259], [9.622, 4.509, 5.173], [7.623, 5.917, 7.139]], "Sc": [[2.341, 3.689, 2.341], [0.662, 8.776, 0.684], [5.096, 0.412, 7.546], [3.861, 7.27, 8.577], [7.792, 5.339, 5.173], [9.087, 0.474, 6.507], [0.504, 1.604, 0.866], [6.452, 8.858, 9.935]], "Si": [[6.692, 3.432, 3.47], [1.764, 6.182, 0.447], [0.565, 4.352, 6.158], [6.806, 2.36, 6.437], [5.262, 8.162, 6.297], [7.069, 5.863, 8.684], [4.898, 5.493, 2.72], [3.884, 8.216, 1.7], [1.161, 1.449, 5.476], [4.36, 4.773, 9.883], [9.008, 3.448, 8.598], [8.249, 9.698, 2.217], [1.821, 10.039, 8.16], [8.144, 8.249, 4.939], [9.491, 2.112, 3.362], [2.154, 10.008, 3.262]], "Sr": [[4.284, 4.395, 6.163], [2.578, 6.933, 4.504], [10.185, 7.036, 7.688], [2.033, 2.912, 8.684], [8.696, 6.068, 1.653], [7.282, 2.006, 0.498], [4.193, 1.006, 0.503], [5.628, 0.113, 3.805]]}}, "structure_relaxed_by_dft": {"cubic_cell_side_angstrom": 10.284, "positions_angstrom": {"N": [[4.534, 7.06, 2.681], [6.67, 3.48, 5.163], [0.966, 0.547, 6.908], [3.673, 9.695, 2.496], [5.404, 5.728, 9.002], [6.872, 9.857, 1.412], [9.855, 1.478, 4.865], [6.494, 5.048, 3.034], [9.652, 2.522, 9.758], [2.825, 5.63, 9.568]], "O": [[0.516, 2.786, 2.671], [4.289, 6.891, 6.41], [9.265, 8.544, 1.649], [5.305, 2.331, 7.036], [1.411, 5.3, 1.756], [4.552, 9.551, 5.865], [3.189, 0.572, 8.496], [8.264, 3.129, 3.032], [7.084, 0.784, 6.068], [4.522, 8.421, 0.144], [1.24, 0.005, 1.921], [8.084, 2.637, 7.449], [0.839, 10.19, 9.543], [8.067, 9.467, 3.858], [5.565, 8.508, 7.906], [1.555, 5.587, 6.276], [5.81, 2.277, 2.67], [2.28, 1.085, 4.271], [4.273, 3.242, 9.373], [7.668, 7.176, 9.528], [2.35, 7.662, 1.154], [6.135, 0.484, 9.218], [2.116, 8.426, 8.089], [1.582, 3.022, 5.949], [8.652, 6.899, 4.229], [8.955, 8.732, 6.249], [9.081, 0.923, 2.209], [1.457, 8.868, 4.105], [10.186, 4.248, 7.714], [3.738, 4.661, 3.702], [6.567, 7.936, 5.36], [7.951, 4.568, 9.314], [0.376, 6.833, 10.178], [2.279, 2.489, 0.812], [4.382, 4.641, 1.271], [9.626, 4.477, 5.161], [7.548, 5.882, 7.123]], "Sc": [[2.361, 3.701, 2.367], [0.69, 8.79, 0.692], [5.03, 0.415, 7.586], [3.895, 7.286, 8.619], [7.808, 5.302, 5.192], [9.091, 0.453, 6.45], [0.506, 1.616, 0.873], [6.467, 8.899, 9.946]], "Si": [[6.66, 3.412, 3.448], [1.779, 6.212, 0.471], [0.562, 4.338, 6.158], [6.799, 2.36, 6.402], [5.272, 8.178, 6.32], [7.064, 5.886, 8.7], [4.874, 5.44, 2.681], [3.906, 8.216, 1.697], [1.178, 1.426, 5.463], [4.317, 4.755, 9.884], [8.981, 3.472, 8.592], [8.289, 9.699, 2.23], [1.795, 10.033, 8.172], [8.137, 8.237, 4.934], [9.5, 2.119, 3.361], [2.176, 9.993, 3.259]], "Sr": [[4.284, 4.383, 6.186], [2.588, 6.948, 4.487], [10.243, 7.031, 7.728], [1.972, 2.957, 8.704], [8.658, 6.123, 1.64], [7.302, 1.997, 0.529], [4.197, 1.041, 0.552], [5.651, 0.072, 3.824]]}}, "run_times": ["a learned potential's quench at 7 K/ps in LAMMPS, 4 melts to a run, 4 runs (398 to 402 atoms): 4,528 to 4,970 s each on 4 vCPUs (AMD EPYC).", "a learned potential's quench of 6 small cells in LAMMPS (79 atoms): 316 s on 4 vCPUs (AMD EPYC).", "r²SCAN relaxation, 6 runs (78 to 81 atoms): 37 to 78 s each on 16 vCPUs (AMD EPYC).", "r²SCAN single point, 6 runs (78 to 81 atoms): 6 to 10 s each on 16 vCPUs (AMD EPYC).", "HSE06 single point, 6 runs (78 to 81 atoms): 13 to 22 s each on 16 vCPUs (AMD EPYC)."]}